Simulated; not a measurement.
{"series": "The head-to-tail 90° wall on (011), a twin that exchanges b and c, by the operation (a,c,b), moving so that each oxygen stays within its own tetrahedron of cations, in Hf₀.₅Zr₀.₅O₂ (ordered, in planes that alternate along a), on its own relaxed lattice, with a defect at (0, 0, 0) of the non-polar parent's cell, in a supercell of 264 sites", "what_changes": "the defect", "about": "These values are gathered from the members' own records, and the series may have further members that aren't given here. A pair of members is compared in the methods that have both. The methods disagree on it if two put it in opposite orders, each by more than any stated margin, and it's otherwise too close to tell if one is within that margin. Signs are counted likewise. A percentage is null where the mean size is within the margin. Agreement between methods doesn't show that they're right.", "quantities": [{"quantity": "the defect's binding energy to the wall, in eV", "methods_and_checks": ["Plane-wave PAW DFT at 0 K in the DFT code. The structures are r²SCAN+rVV10's, and the other methods are single points on those, scaled to their own lattices. No measured binding energy was found. In cells of 1.5 to 2.25 times the area, those of 54 cases in wurtzites changed on average by 7% of their mean size (one more took another form), three in PbTiO₃ by 27% and nine in HfO₂ by 23%."], "members": [{"member": "Al in place of Hf, with a charge of −1", "note": "The potential steps by 0.17 V at the wall, and the periodic cell distorts that, which can move this charged defect's energies by about 0.08 eV. At 2 of its places the flat wall was no minimum, and all or part of it moved with no barrier.", "r²SCAN+rVV10": 0.289, "r²SCAN": 0.258, "PBEsol": 0.251, "LDA": 0.277}, {"member": "Gd in place of Hf, with a charge of −1", "note": "The potential steps by 0.17 V at the wall, and the periodic cell distorts that, which can move this charged defect's energies by about 0.08 eV. At 1 of its places the flat wall was no minimum, and all or part of it moved with no barrier. The lowest place is at an end of the range, so a deeper one may lie beyond it.", "r²SCAN+rVV10": 0.079, "r²SCAN": 0.068, "PBEsol": 0.066, "LDA": 0.08}, {"member": "La in place of Hf, with a charge of −1", "note": "The potential steps by 0.17 V at the wall, and the periodic cell distorts that, which can move this charged defect's energies by about 0.08 eV. At 1 of its places the flat wall was no minimum, and all or part of it moved with no barrier.", "r²SCAN+rVV10": 0.18, "r²SCAN": 0.168, "PBEsol": 0.169, "LDA": 0.197}, {"member": "Si in place of Hf, neutral", "note": "From 4 of its places all or part of the flat wall leant or moved, as it relaxed or in the search for lower forms. At its lowest place the wall is partway through a step. Holding it there costs more for a larger area, so the binding depends on the defects' spacing.", "r²SCAN+rVV10": 0.566, "r²SCAN": 0.602, "PBEsol": 0.409, "LDA": 0.375}, {"member": "Y in place of Hf, with a charge of −1", "note": "The potential steps by 0.17 V at the wall, and the periodic cell distorts that, which can move this charged defect's energies by about 0.08 eV. The lowest place is at an end of the range, so a deeper one may lie beyond it.", "r²SCAN+rVV10": 0.072, "r²SCAN": 0.06, "PBEsol": 0.059, "LDA": 0.073}, {"member": "Zr in place of Hf, neutral", "r²SCAN+rVV10": 0.004, "r²SCAN": 0.002, "PBEsol": 0.002, "LDA": 0.003}], "agreement": {"margin": 0.02, "all methods": {"on_each_member's_sign": {"agree": 5, "disagree": 0, "too_close_to_tell": 1}, "on_each_pair's_order": {"agree": 14, "disagree": 0, "too_close_to_tell": 1}}, "r²SCAN against r²SCAN+rVV10": {"on_each_member's_sign": {"agree": 5, "disagree": 0, "too_close_to_tell": 1}, "on_each_pair's_order": {"agree": 14, "disagree": 0, "too_close_to_tell": 1}, "mean_difference": -0.00533, "mean_absolute_difference_as_percent_of_the_mean_size": 8.7, "mean_absolute_difference_in_changes_between_members_as_percent_of_their_mean_size": 10.3}, "PBEsol against r²SCAN+rVV10": {"on_each_member's_sign": {"agree": 5, "disagree": 0, "too_close_to_tell": 1}, "on_each_pair's_order": {"agree": 14, "disagree": 0, "too_close_to_tell": 1}, "mean_difference": -0.039, "mean_absolute_difference_as_percent_of_the_mean_size": 19.7, "mean_absolute_difference_in_changes_between_members_as_percent_of_their_mean_size": 24.0}, "LDA against r²SCAN+rVV10": {"on_each_member's_sign": {"agree": 5, "disagree": 0, "too_close_to_tell": 1}, "on_each_pair's_order": {"agree": 14, "disagree": 0, "too_close_to_tell": 1}, "mean_difference": -0.0308, "mean_absolute_difference_as_percent_of_the_mean_size": 18.7, "mean_absolute_difference_in_changes_between_members_as_percent_of_their_mean_size": 30.3}}}, {"quantity": "the highest climb to pass the defect, in the harder direction, less the clean wall's barrier, in eV"}, {"quantity": "the barrier of the step through the defect, as the mean of its two directions, less the clean wall's, in eV"}]}